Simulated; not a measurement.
{"formula": "Pt2HfGe", "space_group": "Cmcm", "property": "orbital make-up of the electronic states", "method": {"name": "r²SCAN, with Löwdin's projections of the states", "program": "our DFT code", "known_error": "In our tests on 61 crystals, our DFT code and VASP agreed within 0.05 eV on a centre and 1 point on a share nine times in ten, but another choice of orbitals often changes a share by 10 to 60% of itself, and typically moves a centre by 0.1 eV, or by 0.3 for an early metal's d and 0.7 for a metal's p."}, "notes": ["Our DFT code projects the states on free atoms' orbitals, made orthogonal by Löwdin's method, and our own script averages over energy, so counts and shares are approximate.", "A shell's centre is the mean energy of the middle 80% of its filled states, over all its element's atoms, and its marks are the means around their 10% and 90% points. Its count includes its share of the bonds, so a formally empty shell has one too.", "Energies are from the Fermi level, and states are counted down to −12 eV, or −17 for Hf 5d, Ge 4s and Ge 4p. A shell may have gaps between its marks, so its centre is a mean and needn't be a level. Weight in a distant band can pull a mark far out, and the centre too.", "Densities of states are of both spins, and are converged to about 5%, except beside narrow peaks and in dips. Those at the Fermi level are averaged over about 0.1 eV, so beside a steep edge they take in its tail.", "The rest of the states lies in shells that aren't named, such as most elements' outer s, or in no orbital, as between the atoms. Most metals' empty p shells aren't projected on, so their neighbours' counts and shares take in part of that weight.", "These states are calculated without spin–orbit coupling, which would split Hf 5d and Pt 5d."], "structure": {"cell": {"a": 3.807, "b": 10.031, "c": 6.976}, "sites": [["Pt", "8f", 0, 0.1305, 0.0491], ["Hf", "4c", 0, 0.4509, 0.25], ["Ge", "4c", 0, 0.7331, 0.25]], "relaxed_in": "r²SCAN", "starting_structure": "a guess, made by putting other elements into a known structure and scaling its cell"}, "values": {"filled_shells": {"Pt 5d": {"electrons_per_atom": 8.9, "centre_eV": -4.32, "lower_mark_eV": -6.4, "upper_mark_eV": -2.1}, "Hf 5d": {"electrons_per_atom": 2.9, "centre_eV": -3.49, "lower_mark_eV": -7.4, "upper_mark_eV": -0.7}, "Ge 4s": {"electrons_per_atom": 1.4, "centre_eV": -10.26, "lower_mark_eV": -12.0, "upper_mark_eV": -3.2}, "Ge 4p": {"electrons_per_atom": 3.1, "centre_eV": -4.88, "lower_mark_eV": -7.7, "upper_mark_eV": -1.0}}, "states_at_the_fermi_level_per_eV_per_atom": 0.42, "mean_states_per_eV_per_atom_in_ranges_from_the_fermi_level": {"−1.5 to 0 eV": 0.34, "−0.3 to 0 eV": 0.35, "0 to 0.3 eV": 0.48, "0 to 1.5 eV": 0.52}, "shares_at_the_fermi_level_percent": {"Pt 5d": 36, "Hf 5d": 34, "Ge 4p": 20, "Ge 4s": 1, "the rest": 9}, "states_at_the_fermi_level_per_eV_per_atom_of_its_element": {"Pt 5d": 0.3, "Hf 5d": 0.57, "Ge 4s": 0.02, "Ge 4p": 0.33}}, "ground_state": {"method": "r²SCAN", "program": "our DFT code", "energy_above_hull_meV_per_atom": 100, "magnetic_order": "none"}, "notes_on_the_results": {"notes": ["Within 1.5 eV of the Fermi level the density of states, per eV and atom and averaged over about 0.1 eV, is highest (0.86) at +1.40 eV. Within 1.5 eV of the Fermi level it is lowest (0.27) at −0.35 eV."]}, "run_times": {"this_property": ["Our DFT code, r²SCAN single point with density of states (8 atoms, 500 k-points, 3,240-point k-mesh for the density of states): 35 s on 16 vCPUs (AMD EPYC)."]}}